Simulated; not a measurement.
{"subject": "Diffusion of Zr along the coincidence interface of Ir(111) with Ti-terminated TiN(111)", "series": ["Solutes and the host's own atoms diffusing along the coincidence interface of Ir(111) with Ti-terminated TiN(111), in which the moving element changes", "Diffusion of Zr along interfaces of Ir (fcc), in which the liner or cap changes"], "method": "Plane-wave PAW r²SCAN, at a cutoff of 570 eV, with no spin–orbit coupling, zero-point energy, tunnelling or entropy. The periodic cell has 187 sites and one defect, 10.9 Å from its images. Its size is fixed, as are the atoms at its second interface, 13.4 Å away through the Ir and 9.4 Å on the other side. The perfect crystal's cell has 108 sites, and meshes that are about as dense. A learned potential proposed the defect's forms and the hops between them, some of several atoms at once, from 4.5 Å into the Ir, where heights are negative, to 1.0 Å beyond the interface. The guest wasn't tried on the sites of the TiN or inside that, where it may lie lower. An optimiser of ours then relaxed on r²SCAN's forces the forms that might be lowest, and the forms and saddles of the lowest routes, aiming at 0.03 eV/Å, on 4 k-points and with a Gaussian smearing of 0.25 eV. Those runs had no spin. It passed by those of the host's hops that the potential, corrected by the case's DFT results, put about 0.3 eV or more under their route's top. Hops in which atoms pass from site to site in a ring round the cell were left out. Each relaxed hop was traced from end to end, in steps that move no atom by more than about 1 Å, so a short one may have no points but its ends and its top. No frequencies were calculated. Each energy is a single point on 25 k-points, with a search for lower electronic states, extrapolated from a smearing of 0.15 eV. There the program solves a few k-points and interpolates to the rest, and the search's trials take a coarser mesh. The other methods are such single points on r²SCAN's deciding structures, on 25 k-points, scaled to their own volume of Ir: PBEsol (480 eV, lengths × 0.9959) and RPBE (480 eV, lengths × 1.011). Lengths, charges and moments are r²SCAN's. A route is a chain of hops that carries Zr on without end, at least partly along the named direction, and its migration barrier is its highest point over that defect's lowest form. A guest and its vacancy or extra atom travel together, within about half the cell's width, so routes on which they part are left out. Each activation energy counts from the lowest state in its own cell, so where the interface binds the mover it can have a higher one than the crystal and still carry more. An activation energy adds the cost of forming that defect from the lowest state of Zr in the same cell, with the host's atoms taken from or given to the perfect crystal.", "known_errors": "In random cases without a gap, a second search, twice as hard and on another potential, changed the easiest direction's value by 0.03 eV on average (2% of the mean value), and by over 0.1 eV in 4 of 32, and the other direction's by 0.02 eV on average (1% of the mean value), and by over 0.1 eV in 3 of 32. In tests, mostly of metals' grain boundaries, a new search in a cell of about twice the area changed the easiest direction's value by 0.15 eV on average (8% of the mean value), and by over 0.1 eV in 7 of 12, and the other direction's by 0.13 eV on average (6% of the mean value), and by over 0.1 eV in 3 of 11. One ordered boundary or interface at 0 K isn't a real one, which is more disordered and has many routes.", "lab_check": "This sort missed its lab check, of activation energies along wires' interfaces. Differences between liners or caps were off by 0.39 eV, or 128% of their measured size. Real liners and caps are often amorphous, and ours are crystals.", "clean_interface": {"method": "r²SCAN", "surface_cells_of_wire_and_partner": [16, 13], "angle_between_their_shortest_lattice_vectors_deg": 13.9, "wire_strain_percent": 0, "partner_principal_strains_percent": [0.8, 0.8], "wire_thickness_A": 13.4, "partner_thickness_A": 9.4, "wire_atoms_in_a_full_layer": 16, "wire_atoms_added_at_the_interface": 0, "wires_outer_layers": [{"atoms": 16, "spacing_from_the_partners_first_layer_A": 2.2}], "pairs_across_the_interface": {"Ir-N": {"shortest_A": 3.36}, "Ir-Ti": {"shortest_A": 2.41, "within_3.61_A": {"pairs_per_nm2": 46.9, "mean_A": 2.88}}}, "work_of_separation_J_m2": 5.85, "work_of_parting_one_layer_within_the_wire_J_m2": 3.65, "found_by": "learned potentials' searches over translations and the number of the wire's atoms, with the lowest forms relaxed in r²SCAN. The orientation and termination were chosen, and the interface was kept sharp."}, "doubts": ["Some of these results are doubtful; see the notes after them."], "in_the_perfect_crystal": [{"defect": "Zr on a site", "searched": {"PET-MAD": {"starts": 5, "forms": 1}, "r²SCAN": {"forms": 1}}, "forms": [{"form": "A", "Zr": {"neighbours_A": {"Ir": [2.75, 2.75, 2.75, 2.75, 2.75, 2.75, 2.75, 2.75, 2.75, 2.75, 2.75, 2.75]}, "next_atom_beyond_those_A": 3.83, "Voronoi_volume_A3": 14.7, "from_the_nearest_Ir_site_A": 0.0, "Bader_charge_e": 1.8}, "over_the_lowest_form_eV": {"r²SCAN": 0.0}}], "lowest_form_over_the_lowest_state_of_Zr_here_eV": {"r²SCAN": 0.0, "PBEsol": 0.0, "RPBE": 0.0}}, {"defect": "Zr in place of Ir, with one Ir vacancy", "searched": {"PET-MAD": {"starts": 20, "forms": 5, "paths": 12}, "r²SCAN": {"forms": 4, "paths": 2, "further_tops_looked_at": 1}}, "forms": [{"form": "A", "Zr": {"neighbours_A": {"Ir": [2.73, 2.73, 2.73, 2.73, 2.75, 2.75, 2.77, 2.77, 2.77, 2.77, 2.77, 2.81]}, "next_atom_beyond_those_A": 3.79, "Voronoi_volume_A3": 14.8, "from_the_nearest_Ir_site_A": 0.06, "Bader_charge_e": 1.82}, "emptiest_Ir_site_before_it_was_emptied": {"neighbours_A": {"Ir": [2.72, 2.72, 2.72, 2.72, 2.72, 2.72, 2.72, 2.72, 2.72, 2.72, 2.72, 2.72]}, "next_atom_beyond_those_A": 3.84, "Voronoi_volume_A3": 14.2}, "nearest_atom_to_that_site_now_A": 2.61, "Zr_to_that_A": 5.38, "over_the_lowest_form_eV": {"r²SCAN": 0.0}}, {"form": "B", "Zr": {"neighbours_A": {"Ir": [2.69, 2.69, 2.69, 2.69, 2.74, 2.74, 2.82, 2.82, 2.82, 2.82, 2.88]}, "next_atom_beyond_those_A": 3.67, "Voronoi_volume_A3": 16.3, "from_the_nearest_Ir_site_A": 0.18, "Bader_charge_e": 1.83}, "emptiest_Ir_site_before_it_was_emptied": {"neighbours_A": {"Ir": [2.72, 2.72, 2.72, 2.72, 2.72, 2.72, 2.72, 2.72, 2.72, 2.72, 2.72, 2.72]}, "next_atom_beyond_those_A": 3.84, "Voronoi_volume_A3": 14.2}, "nearest_atom_to_that_site_now_A": 2.54, "Zr_to_that_A": 2.54, "over_the_lowest_form_eV": {"r²SCAN": 0.08}}, {"form": "C", "Zr": {"neighbours_A": {"Ir": [2.74, 2.74, 2.74, 2.74, 2.75, 2.75, 2.75, 2.75, 2.75, 2.75, 2.77, 2.77]}, "next_atom_beyond_those_A": 3.83, "Voronoi_volume_A3": 14.7, "from_the_nearest_Ir_site_A": 0.01, "Bader_charge_e": 1.8}, "emptiest_Ir_site_before_it_was_emptied": {"neighbours_A": {"Ir": [2.72, 2.72, 2.72, 2.72, 2.72, 2.72, 2.72, 2.72, 2.72, 2.72, 2.72, 2.72]}, "next_atom_beyond_those_A": 3.84, "Voronoi_volume_A3": 14.2}, "nearest_atom_to_that_site_now_A": 2.66, "Zr_to_that_A": 4.7, "over_the_lowest_form_eV": {"r²SCAN": 0.28}}], "lowest_form_over_the_lowest_state_of_Zr_here_eV": {"r²SCAN": 1.48, "PBEsol": 1.74, "RPBE": 1.42}, "main_hops": [{"hop": 1, "between_forms": ["B", "B"], "atoms_that_move_A": [["Zr", 2.37]], "Zr_at_the_top": {"neighbours_A": {"Ir": [2.53, 2.53, 2.53, 2.53, 2.99, 2.99, 3.0, 3.0]}, "next_atom_beyond_those_A": 3.56, "Voronoi_volume_A3": 18.4, "Bader_charge_e": 1.84}, "top_over_its_two_ends_eV": {"r²SCAN": [1.5, 1.5]}, "top_over_the_lowest_form_eV": {"r²SCAN": 1.59}}, {"hop": 2, "between_forms": ["B", "C"], "atoms_that_move_A": [["Ir", 2.63]], "Ir_at_the_top": {"neighbours_A": {"Ir": [2.48, 2.48, 2.5, 2.52, 2.84, 2.93, 2.94, 3.01]}, "next_atom_beyond_those_A": 3.43, "Voronoi_volume_A3": 17.8, "Bader_charge_e": 0.03}, "top_over_its_two_ends_eV": {"r²SCAN": [2.53, 2.34]}, "top_over_the_lowest_form_eV": {"r²SCAN": 2.61}}], "lowest_route_in_any_direction": {"hops_in_a_repeat": 7, "repeat_A": 2.72, "highest_hop": 2, "migration_barrier_eV": {"r²SCAN": 2.61, "PBEsol": 2.72, "RPBE": 2.44}}}, {"defect": "Zr as an interstitial, or on a site beside an interstitial Ir atom", "not_calculated": "The learned potential put this defect's forms, and any routes that it found, over 1 eV above another's."}], "at_the_interface": [{"defect": "Zr on a site", "searched": {"PET-MAD": {"starts": 28, "forms": 12}, "r²SCAN": {"forms": 3}}, "forms": [{"form": "A", "Zr": {"height_A": -3.24, "neighbours_A": {"Ir": [2.73, 2.74, 2.74, 2.75, 2.76, 2.77, 2.79, 2.79, 2.8, 2.81, 2.81, 2.83]}, "next_atom_beyond_those_A": 3.71, "Voronoi_volume_A3": 15.1, "from_the_nearest_Ir_site_A": 0.11, "Bader_charge_e": 1.81}, "over_the_lowest_form_eV": {"r²SCAN": 0.0}}, {"form": "B", "Zr": {"height_A": -3.26, "neighbours_A": {"Ir": [2.73, 2.74, 2.74, 2.74, 2.74, 2.76, 2.77, 2.78, 2.79, 2.8, 2.81, 2.81]}, "next_atom_beyond_those_A": 3.75, "Voronoi_volume_A3": 15.0, "from_the_nearest_Ir_site_A": 0.1, "Bader_charge_e": 1.8}, "over_the_lowest_form_eV": {"r²SCAN": 0.0}}, {"form": "C", "Zr": {"height_A": -3.25, "neighbours_A": {"Ir": [2.73, 2.74, 2.75, 2.75, 2.78, 2.78, 2.78, 2.78, 2.8, 2.81, 2.82, 2.82]}, "next_atom_beyond_those_A": 3.76, "Voronoi_volume_A3": 15.2, "from_the_nearest_Ir_site_A": 0.09, "Bader_charge_e": 1.81}, "over_the_lowest_form_eV": {"r²SCAN": 0.03}}], "lowest_form_over_the_lowest_state_of_Zr_here_eV": {"r²SCAN": 0.0, "PBEsol": 0.0, "RPBE": 0.0}}, {"defect": "Zr in place of Ir, with one Ir vacancy", "searched": {"PET-MAD": {"starts": 292, "forms": 280, "paths": 816}, "r²SCAN": {"forms": 30, "paths": 19, "further_tops_looked_at": 17}}, "forms": [{"form": "A", "Zr": {"height_A": -3.25, "neighbours_A": {"Ir": [2.73, 2.74, 2.77, 2.77, 2.77, 2.78, 2.79, 2.79, 2.8, 2.8, 2.81, 2.83]}, "next_atom_beyond_those_A": 3.71, "Voronoi_volume_A3": 15.2, "from_the_nearest_Ir_site_A": 0.1, "Bader_charge_e": 1.83}, "emptiest_Ir_site_before_it_was_emptied": {"height_A": -3.42, "neighbours_A": {"Ir": [2.68, 2.68, 2.68, 2.69, 2.69, 2.69, 2.72, 2.72, 2.72, 2.74, 2.74, 2.74]}, "next_atom_beyond_those_A": 3.82, "Voronoi_volume_A3": 14.0}, "nearest_atom_to_that_site_now_A": 2.54, "Zr_to_that_A": 5.42, "over_the_lowest_form_eV": {"r²SCAN": 0.0}}, {"form": "B", "Zr": {"height_A": -3.13, "neighbours_A": {"Ir": [2.66, 2.69, 2.7, 2.75, 2.75, 2.78, 2.82, 2.85, 2.86, 2.89, 2.92]}, "next_atom_beyond_those_A": 3.51, "Voronoi_volume_A3": 16.6, "from_the_nearest_Ir_site_A": 0.25, "Bader_charge_e": 1.83}, "emptiest_Ir_site_before_it_was_emptied": {"height_A": -1.22, "neighbours_A": {"Ti": [2.41], "Ir": [2.67, 2.67, 2.67, 2.69, 2.69, 2.7, 2.72, 2.73, 2.74]}, "next_atom_beyond_those_A": 3.47, "Voronoi_volume_A3": 14.5}, "nearest_atom_to_that_site_now_A": 2.16, "Zr_to_that_A": 2.49, "over_the_lowest_form_eV": {"r²SCAN": 0.29}}, {"form": "C", "Zr": {"height_A": -3.3, "neighbours_A": {"Ir": [2.7, 2.73, 2.73, 2.74, 2.76, 2.77, 2.8, 2.82, 2.82, 2.85, 2.88]}, "next_atom_beyond_those_A": 3.44, "Voronoi_volume_A3": 16.5, "from_the_nearest_Ir_site_A": 0.22, "Bader_charge_e": 1.82}, "emptiest_Ir_site_before_it_was_emptied": {"height_A": -3.39, "neighbours_A": {"Ir": [2.67, 2.68, 2.69, 2.7, 2.71, 2.71, 2.72, 2.74, 2.74, 2.74, 2.78, 2.8]}, "next_atom_beyond_those_A": 3.8, "Voronoi_volume_A3": 14.3}, "nearest_atom_to_that_site_now_A": 2.46, "Zr_to_that_A": 2.54, "over_the_lowest_form_eV": {"r²SCAN": 0.48}}, {"form": "D", "Zr": {"height_A": -3.32, "neighbours_A": {"Ir": [2.68, 2.69, 2.71, 2.73, 2.77, 2.78, 2.79, 2.81, 2.82, 2.84, 2.9]}, "next_atom_beyond_those_A": 3.67, "Voronoi_volume_A3": 16.4, "from_the_nearest_Ir_site_A": 0.16, "Bader_charge_e": 1.81}, "emptiest_Ir_site_before_it_was_emptied": {"height_A": -3.39, "neighbours_A": {"Ir": [2.67, 2.68, 2.69, 2.7, 2.71, 2.71, 2.72, 2.74, 2.74, 2.74, 2.78, 2.8]}, "next_atom_beyond_those_A": 3.8, "Voronoi_volume_A3": 14.3}, "nearest_atom_to_that_site_now_A": 2.58, "Zr_to_that_A": 2.58, "over_the_lowest_form_eV": {"r²SCAN": 0.61}}, {"form": "E", "Zr": {"height_A": -3.32, "neighbours_A": {"Ir": [2.69, 2.7, 2.72, 2.73, 2.75, 2.75, 2.81, 2.82, 2.85, 2.85, 2.89]}, "next_atom_beyond_those_A": 3.53, "Voronoi_volume_A3": 16.4, "from_the_nearest_Ir_site_A": 0.17, "Bader_charge_e": 1.82}, "emptiest_Ir_site_before_it_was_emptied": {"height_A": -3.38, "neighbours_A": {"Ir": [2.69, 2.7, 2.7, 2.71, 2.71, 2.72, 2.72, 2.72, 2.74, 2.75, 2.75, 2.76]}, "next_atom_beyond_those_A": 3.77, "Voronoi_volume_A3": 14.3}, "nearest_atom_to_that_site_now_A": 2.43, "Zr_to_that_A": 2.58, "over_the_lowest_form_eV": {"r²SCAN": 0.64}}], "lowest_form_over_the_lowest_state_of_Zr_here_eV": {"r²SCAN": 0.87, "PBEsol": 1.19, "RPBE": 0.86}, "main_hops": [{"hop": 1, "between_forms": ["C", "E"], "atoms_that_move_A": [["Zr", 2.38]], "Zr_at_the_top": {"height_A": -3.35, "neighbours_A": {"Ir": [2.52, 2.54, 2.59, 2.59, 2.84, 2.92, 2.96, 2.96]}, "next_atom_beyond_those_A": 3.52, "Voronoi_volume_A3": 18.3, "Bader_charge_e": 1.82}, "top_over_its_two_ends_eV": {"r²SCAN": [1.41, 1.25]}, "top_over_the_lowest_form_eV": {"r²SCAN": 1.89}}, {"hop": 2, "between_forms": ["one that isn't listed", "one that isn't listed"], "atoms_that_move_A": [["Ir", 2.64]], "Ir_at_the_top": {"height_A": -0.83, "neighbours_A": {"Ti": [2.41, 2.63, 2.7], "Ir": [2.56, 2.6, 2.68]}, "next_atom_beyond_those_A": 3.0, "Voronoi_volume_A3": 17.9, "Bader_charge_e": -0.9}, "top_over_the_lowest_form_eV": {"r²SCAN": 2.63}}, {"hop": 3, "between_forms": ["one that isn't listed", "one that isn't listed"], "atoms_that_move_A": [["Ir", 2.77]], "Ir_at_the_top": {"height_A": -2.31, "neighbours_A": {"Ir": [2.53, 2.53, 2.55, 2.57, 2.72, 2.8], "Zr": [2.86]}, "next_atom_beyond_those_A": 3.17, "Voronoi_volume_A3": 17.7, "Bader_charge_e": -0.17}, "top_over_the_lowest_form_eV": {"r²SCAN": 2.63}}, {"hop": 4, "between_forms": ["one that isn't listed", "one that isn't listed"], "atoms_that_move_A": [["Ir", 2.65]], "Ir_at_the_top": {"height_A": -3.3, "neighbours_A": {"Ir": [2.5, 2.5, 2.54, 2.58, 2.69]}, "next_atom_beyond_those_A": 2.97, "Voronoi_volume_A3": 17.9, "Bader_charge_e": -0.02}, "top_over_the_lowest_form_eV": {"r²SCAN": 2.63}}, {"hop": 5, "between_forms": ["B", "D"], "atoms_that_move_A": [["Ir", 2.6]], "Ir_at_the_top": {"height_A": -2.05, "neighbours_A": {"Ti": [2.44], "Ir": [2.52, 2.54, 2.6, 2.73, 2.94, 2.96], "Zr": [2.57]}, "next_atom_beyond_those_A": 3.2, "Voronoi_volume_A3": 16.5, "Bader_charge_e": -0.45}, "top_over_its_two_ends_eV": {"r²SCAN": [2.41, 2.09]}, "top_over_the_lowest_form_eV": {"r²SCAN": 2.7}}], "lowest_route_along_[-101]": {"hops_in_a_repeat": 37, "repeat_A": {"[-101]": 10.87, "[1-21]": 0.0}, "highest_hop": 5, "migration_barrier_eV": {"r²SCAN": 2.7, "PBEsol": 2.8, "RPBE": 2.46}}, "lowest_route_along_[1-21]": {"hops_in_a_repeat": 37, "repeat_A": {"[-101]": 5.44, "[1-21]": 9.42}, "highest_hop": 5, "migration_barrier_eV": {"r²SCAN": 2.7, "PBEsol": 2.8, "RPBE": 2.46}}}, {"defect": "Zr as an interstitial, or on a site beside an interstitial Ir atom", "not_calculated": "The learned potential put this defect's forms, and any routes that it found, over 1 eV above another's."}], "result": {"in the perfect crystal": {"carried_in_r²SCAN_by": "Zr in place of Ir, with one Ir vacancy", "activation_energy_eV": {"r²SCAN": 4.1, "PBEsol": 4.46, "RPBE": 3.85}}, "along [-101]": {"carried_in_r²SCAN_by": "Zr in place of Ir, with one Ir vacancy", "activation_energy_eV": {"r²SCAN": 3.57, "PBEsol": 3.99, "RPBE": 3.32}}, "along [1-21]": {"carried_in_r²SCAN_by": "Zr in place of Ir, with one Ir vacancy", "activation_energy_eV": {"r²SCAN": 3.57, "PBEsol": 3.99, "RPBE": 3.32}}, "segregation_energy_eV_negative_if_bound": {"r²SCAN": 0.02, "PBEsol": -0.03, "RPBE": 0.0}, "easiest_top_over_the_lowest_state_in_the_perfect_crystal_eV": {"r²SCAN": 3.59, "PBEsol": 3.96, "RPBE": 3.32}, "easiest_direction_less_the_perfect_crystal_eV": {"r²SCAN": -0.52, "PBEsol": -0.47, "RPBE": -0.53}, "agreement": "The methods agree on the sign. In r²SCAN, PBEsol and RPBE the activation energy is lower along the interface. They span 0.06 eV, or 11% of the largest.", "with_the_segregation_energy_counted": {"about": "That difference plus the segregation energy is the change in the activation energy of the flux of Zr, while it's dilute and in equilibrium with the perfect crystal. A strongly bound one soon fills its sites, and then gains less.", "easiest_direction_less_the_perfect_crystal_eV": {"r²SCAN": -0.51, "PBEsol": -0.5, "RPBE": -0.53}, "agreement": "The methods agree on the sign. In r²SCAN, PBEsol and RPBE that flux has a lower activation energy along the interface. They span 0.03 eV, or 6% of the largest."}, "log10_rates": {"about": "The common logarithm of (kT/h) exp(−E/kT), per second, with that activation energy as E. The prefactor is assumed, and entropies and correlation are left out, so it may be off by a few powers of ten.", "at_100_C": {"easiest direction": {"r²SCAN": -35.3, "PBEsol": -41.0, "RPBE": -31.9, "spread": 9.1}, "perfect crystal": {"r²SCAN": -42.5, "PBEsol": -47.3, "RPBE": -39.1, "spread": 8.2}}, "at_400_C": {"easiest direction": {"r²SCAN": -13.6, "PBEsol": -16.7, "RPBE": -11.7, "spread": 5.0}, "perfect crystal": {"r²SCAN": -17.5, "PBEsol": -20.2, "RPBE": -15.7, "spread": 4.5}}}}, "structures": {"of": "Zr in place of Ir, with one Ir vacancy, at the interface, relaxed in r²SCAN", "cell_A": [[10.8748, 0.0, 0.0], [-5.4374, 9.4178, 0.0], [5.4374, -3.1393, 22.7769]], "interface_at_z_A": 11.39, "symbols": "N N N N N N N N N N N N N Ti Ti Ti Ti Ti Ti Ti Ti Ti Ti Ti Ti Ti Ir Ir Ir Ir Ir Ir Ir Ir Ir Ir Ir Ir Ir Ir Ir Ir Ti Ti Ti Ti Ti Ti Ti Ti Ti Ti Ti Ti Ti N N N N N N N N N N N N N Ti Ti Ti Ti Ti Ti Ti Ti Ti Ti Ti Ti Ti N N N N N N N N N N N N N Ti Ti Ti Ti Ti Ti Ti Ti Ti Ti Ti Ti Ti Ir Ir Ir Ir Ir Ir Ir Ir Ir Ir Ir Ir Ir Ir Ir Ir Ir Ir Ir Ir Ir Ir Ir Ir Ir Ir Ir Ir Ir Ir Ir Ir Ir Ir Ir Ir Ir Ir Ir Ir Ir Ir Ir Ir Ir Ir Ir Ir Ir Ir Ir Ir Ir Ir Ir Ir Ir Ir Ir Ir Ir Ir Ir Ir Ir Ir Ir Ir Ir Ir Ir Ir Ir Ir Ir Ir Ir Ir Zr", "lowest_form_A": [[10.06, 3.41, 18.51], [12.15, 1.18, 18.54], [2.07, 4.09, 18.52], [14.24, -1.0, 18.51], [4.22, 1.89, 18.58], [4.96, 4.81, 18.58], [-0.0, 6.28, 18.48], [6.3, -0.26, 18.52], [7.12, 2.71, 18.58], [7.94, 5.58, 18.52], [8.32, -2.42, 18.51], [9.21, 0.51, 18.54], [11.26, -1.7, 18.54], [8.82, 2.23, 19.69], [10.87, -0.0, 19.68], [11.68, 2.86, 19.7], [12.95, -2.13, 19.7], [2.96, 0.66, 19.69], [3.66, 3.53, 19.69], [9.62, 5.13, 19.69], [5.07, -1.48, 19.69], [5.98, 1.4, 19.69], [6.66, 4.48, 19.69], [1.62, 5.77, 19.69], [8.0, -0.73, 19.7], [4.53, 6.53, 19.69], [-0.0, 6.28, 21.84], [4.01, -0.76, 21.88], [2.68, 1.65, 21.89], [1.41, 3.98, 21.88], [2.77, 6.32, 21.88], [6.72, -0.77, 21.88], [5.36, 1.6, 22.01], [4.14, 3.97, 22.01], [5.53, 6.27, 21.89], [9.54, -0.8, 21.83], [8.1, 1.49, 21.89], [6.81, 3.85, 22.01], [8.18, 6.21, 21.88], [12.23, -0.75, 21.83], [10.84, 1.55, 21.83], [9.53, 3.86, 21.88], [7.48, 7.2, 12.49], [9.61, 4.92, 12.42], [4.9, -1.38, 12.45], [0.88, 2.87, 12.51], [1.8, 5.85, 12.44], [7.92, -0.67, 12.5], [2.87, 0.74, 12.5], [3.83, 3.64, 12.52], [4.64, 6.55, 12.49], [10.86, -0.01, 12.52], [5.82, 1.48, 12.52], [6.69, 4.29, 12.49], [8.78, 2.12, 12.48], [-1.68, 6.72, 13.57], [0.45, 4.6, 13.57], [1.22, 7.5, 13.58], [2.54, 2.41, 13.69], [3.36, 5.32, 13.67], [9.6, -1.19, 13.65], [4.58, 0.25, 13.67], [5.44, 3.14, 13.72], [6.26, 6.0, 13.68], [12.53, -0.52, 13.66], [7.51, 0.99, 13.69], [8.36, 3.84, 13.66], [10.47, 1.69, 13.65], [7.95, 5.54, 14.83], [10.04, 3.38, 14.84], [-0.0, 6.27, 14.76], [12.14, 1.2, 14.88], [2.09, 4.11, 14.84], [2.92, 7.01, 14.84], [3.33, -0.98, 14.85], [4.18, 1.92, 14.87], [5.01, 4.83, 14.87], [11.28, -1.7, 14.87], [6.26, -0.25, 14.84], [7.11, 2.67, 14.86], [9.2, 0.5, 14.87], [9.62, 5.07, 16.06], [11.72, 2.9, 16.08], [1.66, 5.8, 16.06], [2.93, 0.7, 16.1], [3.76, 3.62, 16.11], [4.58, 6.52, 16.1], [5.01, -1.46, 16.06], [5.86, 1.45, 16.11], [6.69, 4.35, 16.11], [12.96, -2.19, 16.08], [7.94, -0.72, 16.09], [8.79, 2.18, 16.1], [10.87, -0.0, 16.1], [8.36, 3.87, 17.34], [10.47, 1.7, 17.32], [0.42, 4.59, 17.32], [12.55, -0.5, 17.32], [2.51, 2.4, 17.33], [3.33, 5.31, 17.34], [9.2, 6.75, 17.32], [4.61, 0.23, 17.34], [5.44, 3.14, 17.38], [6.26, 6.04, 17.33], [6.68, -1.93, 17.32], [7.54, 0.97, 17.33], [9.6, -1.2, 17.32], [-4.07, 8.65, 1.39], [-0.02, 1.56, 1.39], [-1.4, 3.92, 1.4], [-2.72, 6.33, 1.4], [-1.34, 8.67, 1.4], [2.7, 1.57, 1.37], [1.32, 3.9, 1.4], [0.0, 6.28, 1.45], [1.4, 8.61, 1.4], [5.46, 1.57, 1.36], [4.06, 3.9, 1.36], [2.74, 6.24, 1.41], [4.09, 8.62, 1.39], [8.16, 1.56, 1.36], [6.78, 3.94, 1.36], [5.44, 6.29, 1.37], [-2.71, 7.85, 3.58], [1.36, 0.8, 3.59], [-0.04, 3.15, 3.58], [-1.37, 5.5, 3.62], [0.0, 7.85, 3.62], [4.08, 0.8, 3.6], [2.72, 3.14, 3.6], [1.36, 5.48, 3.62], [2.73, 7.83, 3.61], [6.79, 0.78, 3.6], [5.45, 3.15, 3.56], [4.08, 5.48, 3.6], [5.44, 7.85, 3.59], [9.51, 0.78, 3.59], [8.14, 3.14, 3.6], [6.8, 5.5, 3.6], [-1.35, 7.06, 5.83], [2.72, -0.0, 5.8], [1.35, 2.35, 5.8], [-0.01, 4.72, 5.83], [1.35, 7.05, 5.85], [5.44, -0.01, 5.83], [4.08, 2.35, 5.82], [2.7, 4.69, 5.83], [4.08, 7.06, 5.82], [8.17, 0.0, 5.82], [6.79, 2.36, 5.81], [5.43, 4.7, 5.81], [6.8, 7.08, 5.81], [10.88, 0.01, 5.82], [9.52, 2.36, 5.8], [8.15, 4.73, 5.82], [-2.75, 6.3, 8.0], [4.16, -0.82, 7.99], [1.32, 3.94, 8.0], [2.73, 6.25, 8.0], [6.84, -0.77, 8.01], [5.5, 1.58, 8.04], [4.1, 3.93, 8.03], [5.42, 6.26, 8.04], [9.53, -0.8, 8.04], [8.15, 1.6, 8.04], [6.78, 3.94, 8.04], [12.21, -0.8, 8.02], [10.82, 1.57, 8.03], [9.48, 3.94, 7.99], [1.25, 5.52, 10.07], [0.06, 7.76, 10.1], [4.2, 0.76, 10.39], [2.67, 3.15, 10.39], [4.04, 5.46, 10.32], [2.74, 7.78, 10.27], [6.87, 0.79, 10.34], [5.43, 3.14, 10.34], [6.79, 5.56, 10.33], [5.46, 7.87, 10.35], [9.52, 0.76, 10.34], [8.14, 3.22, 10.31], [-1.28, 5.6, 10.05], [-2.65, 7.92, 10.26], [1.3, 0.8, 10.41], [-0.06, 3.18, 10.26], [2.73, 1.55, 8.14]], "top_of_the_easiest_route_A": [[10.06, 3.41, 18.51], [12.15, 1.18, 18.54], [2.07, 4.09, 18.52], [14.24, -1.0, 18.51], [4.22, 1.89, 18.58], [4.96, 4.81, 18.58], [-0.0, 6.28, 18.48], [6.3, -0.26, 18.52], [7.12, 2.71, 18.58], [7.94, 5.58, 18.52], [8.32, -2.42, 18.51], [9.21, 0.51, 18.54], [11.26, -1.7, 18.54], [8.82, 2.23, 19.69], [10.87, -0.0, 19.68], [11.68, 2.86, 19.7], [12.95, -2.13, 19.7], [2.96, 0.66, 19.69], [3.66, 3.53, 19.69], [9.62, 5.13, 19.69], [5.07, -1.48, 19.69], [5.98, 1.4, 19.69], [6.66, 4.48, 19.69], [1.62, 5.77, 19.69], [8.0, -0.73, 19.7], [4.53, 6.53, 19.69], [-0.0, 6.28, 21.84], [4.01, -0.76, 21.88], [2.68, 1.65, 21.89], [1.41, 3.98, 21.88], [2.77, 6.32, 21.88], [6.72, -0.77, 21.88], [5.36, 1.6, 22.01], [4.14, 3.97, 22.01], [5.53, 6.27, 21.89], [9.54, -0.8, 21.83], [8.1, 1.49, 21.89], [6.81, 3.85, 22.01], [8.18, 6.21, 21.88], [12.23, -0.75, 21.83], [10.84, 1.55, 21.83], [9.53, 3.86, 21.88], [7.56, 7.14, 12.5], [9.68, 4.94, 12.49], [5.07, -1.56, 11.5], [0.92, 2.86, 12.49], [1.83, 5.83, 12.53], [7.98, -0.68, 12.59], [2.93, 0.69, 12.5], [3.84, 3.63, 12.51], [4.67, 6.53, 12.49], [10.91, -0.01, 12.52], [5.81, 1.45, 12.56], [6.72, 4.28, 12.51], [8.8, 2.12, 12.49], [-1.66, 6.68, 13.6], [0.5, 4.59, 13.61], [1.28, 7.49, 13.59], [2.57, 2.39, 13.67], [3.42, 5.31, 13.69], [9.65, -1.2, 13.68], [4.6, 0.23, 13.66], [5.46, 3.13, 13.73], [6.3, 6.0, 13.69], [12.58, -0.54, 13.63], [7.53, 0.99, 13.72], [8.39, 3.83, 13.67], [10.5, 1.68, 13.65], [7.95, 5.5, 14.87], [10.08, 3.37, 14.85], [0.02, 6.3, 14.76], [12.18, 1.18, 14.87], [2.12, 4.09, 14.85], [3.0, 7.0, 14.9], [3.4, -1.01, 14.79], [4.19, 1.95, 14.9], [5.04, 4.82, 14.86], [11.33, -1.7, 14.87], [6.25, -0.27, 14.84], [7.13, 2.65, 14.88], [9.23, 0.5, 14.89], [9.64, 5.07, 16.07], [11.74, 2.89, 16.09], [1.68, 5.79, 16.07], [2.95, 0.69, 16.09], [3.78, 3.62, 16.12], [4.62, 6.51, 16.11], [5.03, -1.47, 16.06], [5.87, 1.44, 16.11], [6.7, 4.34, 16.13], [12.99, -2.19, 16.08], [7.95, -0.72, 16.09], [8.81, 2.18, 16.11], [10.9, -0.01, 16.1], [8.38, 3.87, 17.34], [10.48, 1.69, 17.32], [0.43, 4.59, 17.32], [12.56, -0.5, 17.31], [2.51, 2.39, 17.34], [3.34, 5.3, 17.34], [9.21, 6.75, 17.31], [4.61, 0.22, 17.33], [5.45, 3.14, 17.38], [6.26, 6.04, 17.33], [6.69, -1.93, 17.32], [7.55, 0.96, 17.33], [9.62, -1.2, 17.32], [-4.1, 8.66, 1.38], [-0.05, 1.56, 1.38], [-1.43, 3.94, 1.4], [-2.75, 6.34, 1.39], [-1.36, 8.68, 1.4], [2.68, 1.58, 1.38], [1.3, 3.92, 1.41], [-0.02, 6.29, 1.44], [1.38, 8.62, 1.4], [5.44, 1.58, 1.36], [4.05, 3.91, 1.37], [2.72, 6.25, 1.41], [4.07, 8.62, 1.38], [8.14, 1.56, 1.36], [6.76, 3.95, 1.36], [5.42, 6.3, 1.37], [-2.76, 7.88, 3.59], [1.3, 0.82, 3.57], [-0.06, 3.14, 3.6], [-1.41, 5.49, 3.57], [-0.03, 7.88, 3.6], [4.05, 0.82, 3.6], [2.69, 3.16, 3.61], [1.33, 5.5, 3.61], [2.69, 7.86, 3.6], [6.78, 0.81, 3.56], [5.4, 3.16, 3.6], [4.06, 5.5, 3.6], [5.4, 7.86, 3.59], [9.47, 0.79, 3.6], [8.1, 3.15, 3.6], [6.76, 5.51, 3.6], [-1.41, 7.08, 5.76], [2.66, 0.03, 5.79], [1.31, 2.36, 5.81], [-0.05, 4.71, 5.78], [1.3, 7.1, 5.81], [5.41, 0.04, 5.79], [4.04, 2.36, 5.84], [2.67, 4.72, 5.84], [4.0, 7.1, 5.84], [8.08, 0.01, 5.85], [6.76, 2.35, 5.83], [5.38, 4.73, 5.83], [6.73, 7.1, 5.81], [10.82, 0.03, 5.81], [9.47, 2.36, 5.81], [8.09, 4.74, 5.8], [-0.11, 6.2, 7.91], [2.67, 1.63, 8.04], [1.28, 3.93, 8.02], [2.6, 6.33, 8.05], [6.17, -1.22, 9.34], [5.45, 1.61, 8.04], [4.03, 3.93, 8.05], [5.35, 6.31, 8.04], [9.4, -0.75, 8.04], [8.11, 1.6, 8.03], [6.72, 3.95, 8.03], [8.04, 6.3, 7.99], [12.14, -0.74, 8.02], [10.81, 1.6, 8.05], [9.41, 3.95, 8.01], [1.22, 5.66, 10.21], [4.21, 0.78, 10.31], [2.64, 3.17, 10.32], [3.99, 5.46, 10.3], [2.94, 7.78, 10.5], [6.91, 0.93, 10.48], [5.43, 3.18, 10.37], [6.72, 5.61, 10.32], [5.48, 7.93, 10.35], [9.52, 0.8, 10.31], [8.13, 3.29, 10.32], [-1.45, 5.68, 10.18], [-2.74, 7.98, 10.32], [1.34, 0.85, 10.34], [-0.1, 3.24, 10.3], [4.02, -0.77, 8.01]]}, "notes_on_the_results": {"doubts": ["For Zr in place of Ir, with one Ir vacancy, at the interface: the host can rebuild around it into a structure that is 0.61 eV lower in r²SCAN, at the relaxations' settings. That was set aside, so its forms here are only metastable, and a route through rebuilt ones might have a lower top."]}, "run_times": ["search for forms and paths on the learned potential PET-MAD, 17 runs (107 to 187 atoms): 2 to 4,776 s each on 8 vCPUs (AMD EPYC, Intel Xeon).", "search for forms and paths on the learned potential PET-MAD, 2 runs (186 to 188 atoms): 6,821 to 10,014 s each on 16 vCPUs (AMD EPYC, Intel Xeon).", "force constants on the learned potential PET-MAD, from which DFT's optimiser starts, 20 runs (186 to 187 atoms): 75 to 316 s each on 8 vCPUs (AMD EPYC, Intel Xeon).", "r²SCAN relaxations of forms, paths and saddles in the DFT code, 21 runs (186 to 187 atoms): 20 to 236 s each on one H100.", "r²SCAN single point, with a search for lower electronic states, in the DFT code, 19 runs (107 to 187 atoms): 42 to 118 s each on one H100.", "PBEsol stresses of the perfect crystal, for its lattice, in the DFT code (1 atoms): 5 s on 16 vCPUs (AMD EPYC).", "PBEsol single point, with a search for lower electronic states, in the DFT code, 7 runs (107 to 187 atoms): 23 to 70 s each on one H100.", "RPBE stresses of the perfect crystal, for its lattice, in the DFT code (1 atoms): 5 s on 16 vCPUs (AMD EPYC).", "RPBE single point, with a search for lower electronic states, in the DFT code, 7 runs (107 to 187 atoms): 28 to 47 s each on one H100.", "r²SCAN single point, with a search for lower electronic states, in the DFT code, 2 runs (108 to 187 atoms): 49 to 126 s each on one H200.", "PBEsol single point, with a search for lower electronic states, in the DFT code, 2 runs (108 to 187 atoms): 20 to 70 s each on one H200.", "RPBE single point, with a search for lower electronic states, in the DFT code, 2 runs (108 to 187 atoms): 27 to 78 s each on one H200.", "r²SCAN relaxations of forms, paths and saddles in the DFT code, 6 runs (107 to 108 atoms): 394 to 1,087 s each on 8 vCPUs (AMD EPYC 9755, Intel Xeon)."]}